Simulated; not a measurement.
{"subject": "Diffusion of As in place of Si, with one Si vacancy, at charge 0, along the Σ9 (221)[1-10] symmetric tilt boundary of Si (diamond)", "series": ["Vacancies, alone or with a guest, diffusing along the Σ9 (221)[1-10] symmetric tilt boundary of Si (diamond), in which the moving element or its charge changes", "Diffusion of As in place of Si, with one Si vacancy, at charge 0, along grain boundaries of Si (diamond), in which the boundary changes"], "method": "Plane-wave PAW r²SCAN, at a cutoff of 390 eV, with no spin–orbit coupling, zero-point energy, tunnelling or entropy. The periodic cell has 204 sites and one defect, 11.5 Å from its images. Its size is fixed, as are the atoms at its second boundary, 15.5 Å away. The perfect crystal's cell has 216 sites, and meshes that are about as dense. A learned potential proposed the defect's forms and the hops between them, some of several atoms at once, within about 4.5 Å of the boundary. An optimiser of ours then relaxed on r²SCAN's forces the forms that might be lowest, and the forms and saddles of the lowest routes, aiming at 0.03 eV/Å, on 4 k-points and with a Gaussian smearing of 0.01 eV. For some lesser hop it found only a path that stays under the route's top, and no saddle. Hops in which atoms pass from site to site in a ring round the cell were left out. Each relaxed hop was traced from end to end, in steps that move no atom by more than about 0.7 Å, so a short one may have no points but its ends and its top. No frequencies were calculated. Each energy is a single point on 4 k-points, with a search for lower electronic states, extrapolated from a smearing of 0.01 eV. In the hybrids that search is the program's lighter one. The other methods are such single points on r²SCAN's deciding structures, on 4 k-points, scaled to their own volume of Si: HSE06 (300 eV, lengths × 0.999), DD-PBE0 (300 eV, lengths × 1.0024) and PBEsol (300 eV, lengths × 0.9978). Lengths, charges and moments are r²SCAN's. DD-PBE0 is a dielectric-dependent hybrid, whose share of exact exchange, 0.085, is one over r²SCAN's electronic permittivity of the host. Levels are means over the k-points, counted from the perfect crystal's valence edge. One with little share near the defect is the host's. A route is a chain of hops that carries As on without end, at least partly along the named direction, and its migration barrier is its highest point over that defect's lowest form. A guest and its vacancy or extra atom travel together, within about half the cell's width, so routes on which they part are left out. Each migration barrier counts from the lowest state in its own cell, so where the boundary binds the mover it can have a higher one than the crystal and still carry more.", "known_errors": "In random cases with a gap, a second search, twice as hard and on another potential, changed the easiest direction's value by 0.14 eV on average (10% of the mean value), and by over 0.1 eV in 2 of 12, and the other direction's by 0.05 eV on average (3% of the mean value), and by over 0.1 eV in 1 of 10. In tests, mostly of metals' grain boundaries, a new search in a cell of about twice the area changed the easiest direction's value by 0.15 eV on average (8% of the mean value), and by over 0.1 eV in 7 of 12, and the other direction's by 0.13 eV on average (6% of the mean value), and by over 0.1 eV in 3 of 11. One ordered boundary or interface at 0 K isn't a real one, which is more disordered and has many routes.", "lab_check": "Too few measurements could be compared to pass or fail our migration barriers in semiconductors. The mean error of r²SCAN was 1.39 eV for 5 activation energies of guests in polycrystalline Si, two of them of one guest (51% of their size, with 4 of ours too low). A dopant's measured one includes the cost of forming the defect that carries it, which a migration barrier doesn't. Counted instead from the dopant on its site, as we did only afterwards, As's two values are 30 and 33% too low.", "clean_boundary": {"method": "r²SCAN", "crystal": "diamond", "sigma": 9, "disorientation_deg": 38.94, "energy_J_m2": 0.226, "excess_volume_A": 0.08, "roomiest_hole_radius_A": 2.63, "roomiest_hole_radius_in_the_bulk_A": 2.36, "repeat_in_coincidence_cells": 1, "found_by": "A search of 747 trials on interatomic potentials, ranked by the learned PET-MAD, varied the grains' slide, the boundary's number of atoms and its repeat, at the crystal's composition. r²SCAN relaxed the lowest candidates, and this is the lowest of those that ended soundly, or the simplest that ties with it."}, "gap_of_the_perfect_crystal_eV": {"r²SCAN": 0.77, "HSE06": 1.13, "DD-PBE0": 0.99, "PBEsol": 0.47}, "doubts": ["Some of these results are doubtful; see the notes after them."], "in_the_perfect_crystal": [{"defect": "As in place of Si, with one Si vacancy", "searched": {"PET-MAD": {"starts": 13, "forms": 4, "paths": 10}, "r²SCAN": {"forms": 3, "paths": 3, "further_tops_looked_at": 8}}, "forms": [{"form": "A", "As": {"neighbours_A": {"Si": [2.4, 2.4, 2.41]}, "next_atom_beyond_those_A": 3.55, "Voronoi_volume_A3": 24.2, "from_the_nearest_Si_site_A": 0.16, "Bader_charge_e": -0.92, "moment_muB": 0.02}, "emptiest_Si_site_before_it_was_emptied": {"neighbours_A": {"Si": [2.36, 2.36, 2.36, 2.36]}, "next_atom_beyond_those_A": 3.85, "Voronoi_volume_A3": 20.2}, "nearest_atom_to_that_site_now_A": 2.03, "As_to_that_A": 2.2, "levels": {"r²SCAN": {"highest_filled": {"eV": 0.03, "share_near_the_defect": 0.31}, "lowest_empty": {"eV": 0.67, "share_near_the_defect": 0.38}, "cell_moment_muB": 1.0}, "HSE06": {"highest_filled": {"eV": 0.08, "share_near_the_defect": 0.34}, "lowest_empty": {"eV": 1.01, "share_near_the_defect": 0.39}, "cell_moment_muB": 1.0}}, "over_the_lowest_form_eV": {"r²SCAN": 0.0}}, {"form": "B", "As": {"neighbours_A": {"Si": [2.4, 2.41, 2.42, 2.42]}, "next_atom_beyond_those_A": 3.72, "Voronoi_volume_A3": 21.1, "from_the_nearest_Si_site_A": 0.06, "Bader_charge_e": -1.19, "moment_muB": 0.0}, "emptiest_Si_site_before_it_was_emptied": {"neighbours_A": {"Si": [2.36, 2.36, 2.36, 2.36]}, "next_atom_beyond_those_A": 3.85, "Voronoi_volume_A3": 20.2}, "nearest_atom_to_that_site_now_A": 1.93, "As_to_that_A": 3.87, "levels": {"r²SCAN": {"highest_filled": {"eV": 0.18, "share_near_the_defect": 0.41}, "lowest_empty": {"eV": 0.69, "share_near_the_defect": 0.36}, "cell_moment_muB": 1.0}}, "over_the_lowest_form_eV": {"r²SCAN": 1.01}}, {"form": "C", "As": {"neighbours_A": {"Si": [2.42, 2.42, 2.43, 2.43]}, "next_atom_beyond_those_A": 3.84, "Voronoi_volume_A3": 21.4, "from_the_nearest_Si_site_A": 0.02, "Bader_charge_e": -1.21, "moment_muB": 0.0}, "emptiest_Si_site_before_it_was_emptied": {"neighbours_A": {"Si": [2.36, 2.36, 2.36, 2.36]}, "next_atom_beyond_those_A": 3.85, "Voronoi_volume_A3": 20.2}, "nearest_atom_to_that_site_now_A": 2.11, "As_to_that_A": 4.5, "levels": {"r²SCAN": {"highest_filled": {"eV": 0.19, "share_near_the_defect": 0.37}, "lowest_empty": {"eV": 0.77, "share_near_the_defect": 0.38}, "cell_moment_muB": 3.0}}, "over_the_lowest_form_eV": {"r²SCAN": 1.04}}], "main_hops": [{"hop": 1, "between_forms": ["A", "A"], "atoms_that_move_A": [["As", 2.04]], "As_at_the_top": {"neighbours_A": {"Si": [2.78, 2.79, 2.83, 2.83, 2.86, 2.86]}, "next_atom_beyond_those_A": 3.99, "Voronoi_volume_A3": 22.7, "Bader_charge_e": -0.28, "moment_muB": -0.02}, "levels": {"r²SCAN": {"highest_filled": {"eV": 0.05, "share_near_the_defect": 0.31}, "lowest_empty": {"eV": 0.41, "share_near_the_defect": 0.45}, "cell_moment_muB": -1.0}}, "top_over_its_two_ends_eV": {"r²SCAN": [1.08, 1.08]}, "top_over_the_lowest_form_eV": {"r²SCAN": 1.08}}, {"hop": 2, "between_forms": ["B", "A"], "atoms_that_move_A": [["Si", 1.73]], "Si_at_the_top": {"neighbours_A": {"Si": [2.42, 2.51], "As": [2.45]}, "next_atom_beyond_those_A": 2.98, "Voronoi_volume_A3": 22.0, "Bader_charge_e": 0.27, "moment_muB": -0.0}, "levels": {"r²SCAN": {"highest_filled": {"eV": 0.42, "share_near_the_defect": 0.45}, "lowest_empty": {"eV": 0.64, "share_near_the_defect": 0.46}}, "HSE06": {"highest_filled": {"eV": 0.36, "share_near_the_defect": 0.44}, "lowest_empty": {"eV": 0.83, "share_near_the_defect": 0.49}, "cell_moment_muB": 1.0}}, "top_over_its_two_ends_eV": {"r²SCAN": [0.12, 1.13]}, "top_over_the_lowest_form_eV": {"r²SCAN": 1.13}}, {"hop": 3, "between_forms": ["B", "C"], "atoms_that_move_A": [["Si", 1.69]], "Si_at_the_top": {"neighbours_A": {"Si": [2.4, 2.45, 2.46]}, "next_atom_beyond_those_A": 3.09, "Voronoi_volume_A3": 21.7, "Bader_charge_e": 0.15, "moment_muB": -0.09}, "levels": {"r²SCAN": {"highest_filled": {"eV": 0.22, "share_near_the_defect": 0.46}, "lowest_empty": {"eV": 0.71, "share_near_the_defect": 0.48}, "cell_moment_muB": -1.0}, "HSE06": {"highest_filled": {"eV": 0.31, "share_near_the_defect": 0.49}, "lowest_empty": {"eV": 1.03, "share_near_the_defect": 0.5}, "cell_moment_muB": 1.0}}, "top_over_its_two_ends_eV": {"r²SCAN": [0.13, 0.09]}, "top_over_the_lowest_form_eV": {"r²SCAN": 1.14}}], "lowest_route_in_any_direction": {"hops_in_a_repeat": 18, "repeat_A": 3.85, "highest_hop": 3, "migration_barrier_eV": {"r²SCAN": 1.14, "HSE06": 1.17, "DD-PBE0": 1.11, "PBEsol": 0.97}}}], "at_the_boundary": [{"defect": "As in place of Si, with one Si vacancy", "searched": {"PET-MAD": {"starts": 154, "forms": 109, "paths": 147}, "r²SCAN": {"forms": 19, "paths": 15, "further_tops_looked_at": 13}}, "forms": [{"form": "A", "As": {"height_A": 1.96, "neighbours_A": {"Si": [2.37, 2.41, 2.41]}, "next_atom_beyond_those_A": 3.47, "Voronoi_volume_A3": 25.1, "from_the_nearest_Si_site_A": 0.26, "moment_muB": 0.0}, "emptiest_Si_site_before_it_was_emptied": {"height_A": 0.26, "neighbours_A": {"Si": [2.32, 2.37, 2.37, 2.39]}, "next_atom_beyond_those_A": 3.61, "Voronoi_volume_A3": 20.3}, "nearest_atom_to_that_site_now_A": 1.72, "As_to_that_A": 2.3, "levels": {"r²SCAN": {"highest_filled": {"eV": 0.19, "share_near_the_defect": 0.42}, "lowest_empty": {"eV": 0.82, "share_near_the_defect": 0.35}}, "HSE06": {"highest_filled": {"eV": 0.4, "share_near_the_defect": 0.44}, "lowest_empty": {"eV": 1.17, "share_near_the_defect": 0.36}}}, "over_the_lowest_form_eV": {"r²SCAN": 0.0}}, {"form": "B", "As": {"height_A": 1.23, "neighbours_A": {"Si": [2.38, 2.39, 2.41]}, "next_atom_beyond_those_A": 3.4, "Voronoi_volume_A3": 24.3, "from_the_nearest_Si_site_A": 0.16, "moment_muB": -0.02}, "emptiest_Si_site_before_it_was_emptied": {"height_A": 1.65, "neighbours_A": {"Si": [2.32, 2.34, 2.34, 2.36]}, "next_atom_beyond_those_A": 3.79, "Voronoi_volume_A3": 20.0}, "nearest_atom_to_that_site_now_A": 1.89, "As_to_that_A": 2.19, "levels": {"r²SCAN": {"highest_filled": {"eV": -0.09, "share_near_the_defect": 0.3}, "lowest_empty": {"eV": 0.75, "share_near_the_defect": 0.41}, "cell_moment_muB": -1.0}}, "over_the_lowest_form_eV": {"r²SCAN": 0.1}}, {"form": "C", "As": {"height_A": 0.68, "neighbours_A": {"Si": [2.38, 2.41, 2.41]}, "next_atom_beyond_those_A": 3.12, "Voronoi_volume_A3": 24.7, "from_the_nearest_Si_site_A": 0.16, "moment_muB": 0.0}, "emptiest_Si_site_before_it_was_emptied": {"height_A": 1.24, "neighbours_A": {"Si": [2.34, 2.34, 2.34, 2.35]}, "next_atom_beyond_those_A": 3.61, "Voronoi_volume_A3": 20.2}, "nearest_atom_to_that_site_now_A": 1.61, "As_to_that_A": 2.26, "host_atoms_well_off_their_sites": 1, "levels": {"r²SCAN": {"highest_filled": {"eV": 0.14, "share_near_the_defect": 0.35}, "lowest_empty": {"eV": 0.85, "share_near_the_defect": 0.32}}}, "over_the_lowest_form_eV": {"r²SCAN": 0.14}}, {"form": "D", "As": {"height_A": 0.71, "neighbours_A": {"Si": [2.38, 2.39, 2.4]}, "next_atom_beyond_those_A": 3.39, "Voronoi_volume_A3": 24.3, "from_the_nearest_Si_site_A": 0.13, "moment_muB": -0.01}, "emptiest_Si_site_before_it_was_emptied": {"height_A": 0.26, "neighbours_A": {"Si": [2.32, 2.37, 2.37, 2.39]}, "next_atom_beyond_those_A": 3.61, "Voronoi_volume_A3": 20.3}, "nearest_atom_to_that_site_now_A": 1.86, "As_to_that_A": 2.26, "levels": {"r²SCAN": {"highest_filled": {"eV": -0.16, "share_near_the_defect": 0.29}, "lowest_empty": {"eV": 0.74, "share_near_the_defect": 0.42}, "cell_moment_muB": -1.0}}, "over_the_lowest_form_eV": {"r²SCAN": 0.17}}, {"form": "E", "As": {"height_A": 0.32, "neighbours_A": {"Si": [2.35, 2.4, 2.44]}, "next_atom_beyond_those_A": 3.39, "Voronoi_volume_A3": 24.2, "from_the_nearest_Si_site_A": 0.14, "moment_muB": 0.02}, "emptiest_Si_site_before_it_was_emptied": {"height_A": 0.68, "neighbours_A": {"Si": [2.35, 2.36, 2.37, 2.37]}, "next_atom_beyond_those_A": 3.42, "Voronoi_volume_A3": 20.8}, "nearest_atom_to_that_site_now_A": 2.05, "As_to_that_A": 2.24, "levels": {"r²SCAN": {"highest_filled": {"eV": -0.12, "share_near_the_defect": 0.32}, "lowest_empty": {"eV": 0.77, "share_near_the_defect": 0.42}, "cell_moment_muB": 1.0}}, "over_the_lowest_form_eV": {"r²SCAN": 0.43}}, {"form": "F", "As": {"height_A": 1.03, "neighbours_A": {"Si": [2.37, 2.38, 2.38]}, "next_atom_beyond_those_A": 3.49, "Voronoi_volume_A3": 24.8, "from_the_nearest_Si_site_A": 0.21, "Bader_charge_e": -0.99, "moment_muB": -0.0}, "emptiest_Si_site_before_it_was_emptied": {"height_A": 0.68, "neighbours_A": {"Si": [2.35, 2.36, 2.37, 2.37]}, "next_atom_beyond_those_A": 3.42, "Voronoi_volume_A3": 20.8}, "nearest_atom_to_that_site_now_A": 2.09, "As_to_that_A": 2.19, "levels": {"r²SCAN": {"highest_filled": {"eV": 0.28, "share_near_the_defect": 0.45}, "lowest_empty": {"eV": 0.64, "share_near_the_defect": 0.47}}}, "over_the_lowest_form_eV": {"r²SCAN": 0.5}}, {"form": "G", "As": {"height_A": 1.28, "neighbours_A": {"Si": [2.37, 2.4, 2.42, 2.43]}, "next_atom_beyond_those_A": 3.64, "Voronoi_volume_A3": 21.5, "from_the_nearest_Si_site_A": 0.04, "moment_muB": 0.0}, "emptiest_Si_site_before_it_was_emptied": {"height_A": 2.7, "neighbours_A": {"Si": [2.31, 2.34, 2.35, 2.35]}, "next_atom_beyond_those_A": 3.42, "Voronoi_volume_A3": 19.4}, "nearest_atom_to_that_site_now_A": 1.37, "As_to_that_A": 4.47, "host_atoms_well_off_their_sites": 1, "levels": {"r²SCAN": {"highest_filled": {"eV": 0.3, "share_near_the_defect": 0.48}, "lowest_empty": {"eV": 0.96, "share_near_the_defect": 0.28}}}, "over_the_lowest_form_eV": {"r²SCAN": 0.91}}, {"form": "H", "As": {"height_A": 1.25, "neighbours_A": {"Si": [2.4, 2.4, 2.4, 2.41]}, "next_atom_beyond_those_A": 3.48, "Voronoi_volume_A3": 21.3, "from_the_nearest_Si_site_A": 0.02, "moment_muB": 0.0}, "emptiest_Si_site_before_it_was_emptied": {"height_A": 0.68, "neighbours_A": {"Si": [2.35, 2.36, 2.37, 2.37]}, "next_atom_beyond_those_A": 3.42, "Voronoi_volume_A3": 20.8}, "nearest_atom_to_that_site_now_A": 1.69, "As_to_that_A": 4.53, "host_atoms_well_off_their_sites": 1, "levels": {"r²SCAN": {"highest_filled": {"eV": 0.16, "share_near_the_defect": 0.49}, "lowest_empty": {"eV": 0.74, "share_near_the_defect": 0.41}, "cell_moment_muB": 1.0}}, "over_the_lowest_form_eV": {"r²SCAN": 1.41}}], "main_hops": [{"hop": 1, "between_forms": ["F", "C"], "atoms_that_move_A": [["As", 2.09]], "As_at_the_top": {"height_A": 0.37, "neighbours_A": {"Si": [2.48, 2.63, 2.63]}, "next_atom_beyond_those_A": 2.98, "Voronoi_volume_A3": 24.1, "moment_muB": 0.03}, "levels": {"r²SCAN": {"highest_filled": {"eV": -0.08, "share_near_the_defect": 0.36}, "lowest_empty": {"eV": 0.51, "share_near_the_defect": 0.51}, "cell_moment_muB": 1.0}}, "top_over_its_two_ends_eV": {"r²SCAN": [0.88, 1.25]}, "top_over_the_lowest_form_eV": {"r²SCAN": 1.38}}, {"hop": 2, "between_forms": ["D", "E"], "atoms_that_move_A": [["As", 2.13]], "As_at_the_top": {"height_A": 0.73, "neighbours_A": {"Si": [2.53, 2.62, 2.64, 2.83]}, "next_atom_beyond_those_A": 3.32, "Voronoi_volume_A3": 23.2, "moment_muB": 0.04}, "levels": {"r²SCAN": {"highest_filled": {"eV": 0.08, "share_near_the_defect": 0.41}, "lowest_empty": {"eV": 0.6, "share_near_the_defect": 0.47}, "cell_moment_muB": 1.0}, "HSE06": {"highest_filled": {"eV": 0.2, "share_near_the_defect": 0.45}, "lowest_empty": {"eV": 0.91, "share_near_the_defect": 0.5}, "cell_moment_muB": 1.0}}, "top_over_its_two_ends_eV": {"r²SCAN": [1.26, 1.0]}, "top_over_the_lowest_form_eV": {"r²SCAN": 1.43}}, {"hop": 3, "between_forms": ["G", "H"], "atoms_that_move_A": [["Si", 1.52], ["Si", 1.49]], "Si_at_the_top": {"height_A": 0.29, "neighbours_A": {"Si": [2.5, 2.54, 2.55, 2.78, 2.81, 2.89]}, "next_atom_beyond_those_A": 3.51, "Voronoi_volume_A3": 20.4, "moment_muB": 0.04}, "levels": {"r²SCAN": {"highest_filled": {"eV": 0.02, "share_near_the_defect": 0.56}, "lowest_empty": {"eV": 0.24, "share_near_the_defect": 0.6}, "cell_moment_muB": 1.0}, "HSE06": {"highest_filled": {"eV": 0.11, "share_near_the_defect": 0.57}, "lowest_empty": {"eV": 0.5, "share_near_the_defect": 0.62}, "cell_moment_muB": 1.0}}, "top_over_its_two_ends_eV": {"r²SCAN": [0.68, 0.18]}, "top_over_the_lowest_form_eV": {"r²SCAN": 1.59}}], "lowest_route_along_[1-10]": {"hops_in_a_repeat": 10, "repeat_A": {"[1-10]": 3.85, "[11-4]": 0.0}, "highest_hop": 2, "migration_barrier_eV": {"r²SCAN": 1.43, "HSE06": 1.49, "DD-PBE0": 1.42, "PBEsol": 1.41}}, "lowest_route_along_[11-4]": {"hops_in_a_repeat": 30, "repeat_A": {"[1-10]": 7.7, "[11-4]": 11.55}, "highest_hop": 3, "migration_barrier_eV": {"r²SCAN": 1.59, "HSE06": 1.57, "DD-PBE0": 1.49, "PBEsol": 1.41}}}], "result": {"in the perfect crystal": {"migration_barrier_eV": {"r²SCAN": 1.14, "HSE06": 1.17, "DD-PBE0": 1.11, "PBEsol": 0.97}}, "along [1-10]": {"migration_barrier_eV": {"r²SCAN": 1.43, "HSE06": 1.49, "DD-PBE0": 1.42, "PBEsol": 1.41}}, "along [11-4]": {"migration_barrier_eV": {"r²SCAN": 1.59, "HSE06": 1.57, "DD-PBE0": 1.49, "PBEsol": 1.41}}, "segregation_energy_eV_negative_if_bound": {"r²SCAN": -0.52, "HSE06": -0.49, "DD-PBE0": -0.52, "PBEsol": -0.6}, "easiest_top_over_the_lowest_state_in_the_perfect_crystal_eV": {"r²SCAN": 0.91, "HSE06": 1.0, "DD-PBE0": 0.9, "PBEsol": 0.81}, "easiest_direction_less_the_perfect_crystal_eV": {"r²SCAN": 0.29, "HSE06": 0.32, "DD-PBE0": 0.31, "PBEsol": 0.45}, "agreement": "The methods agree on the sign. In r²SCAN, HSE06, DD-PBE0 and PBEsol the migration barrier is higher along the boundary. They span 0.16 eV, or 36% of the largest.", "with_the_segregation_energy_counted": {"about": "That difference plus the segregation energy is the change in the activation energy of the flux that this defect carries, while it's dilute and in equilibrium with the perfect crystal. A strongly bound one soon fills its sites, and then gains less. Another defect may carry more.", "easiest_direction_less_the_perfect_crystal_eV": {"r²SCAN": -0.23, "HSE06": -0.18, "DD-PBE0": -0.21, "PBEsol": -0.15}, "agreement": "The methods agree on the sign. In r²SCAN, HSE06, DD-PBE0 and PBEsol that flux has a lower activation energy along the boundary. They span 0.08 eV, or 35% of the largest."}, "log10_rates": {"about": "The common logarithm of (kT/h) exp(−E/kT), per second, with that migration barrier as E. The prefactor is assumed, and entropies and correlation are left out, so it may be off by a few powers of ten. It's for a defect that is already there.", "at_400_C": {"easiest direction": {"r²SCAN": 2.4, "HSE06": 2.0, "DD-PBE0": 2.5, "PBEsol": 2.6, "spread": 0.6}, "perfect crystal": {"r²SCAN": 4.6, "HSE06": 4.4, "DD-PBE0": 4.8, "PBEsol": 5.9, "spread": 1.5}}, "at_1000_C": {"easiest direction": {"r²SCAN": 7.8, "HSE06": 7.5, "DD-PBE0": 7.8, "PBEsol": 7.8, "spread": 0.3}, "perfect crystal": {"r²SCAN": 8.9, "HSE06": 8.8, "DD-PBE0": 9.0, "PBEsol": 9.6, "spread": 0.8}}}}, "structures": {"of": "As in place of Si, with one Si vacancy, at the boundary, relaxed in r²SCAN", "cell_A": [[11.549, 0.0, 0.0], [0.0, 11.549, 0.0], [0.0, 0.0, 31.0026]], "boundary_at_z_A": 15.5, "symbols": "Si Si Si Si Si Si Si Si Si Si Si Si Si Si Si Si Si Si Si Si Si Si Si Si Si Si Si Si Si Si Si Si Si Si Si Si Si Si Si Si Si Si Si Si Si Si Si Si Si Si Si Si Si Si Si Si Si Si Si Si Si Si Si Si Si Si Si Si Si Si Si Si Si Si Si Si Si Si Si Si Si Si Si Si Si Si Si Si Si Si Si Si Si Si Si Si Si Si Si Si Si Si Si Si Si Si Si Si Si Si Si Si Si Si Si Si Si Si Si Si Si Si Si Si Si Si Si Si Si Si Si Si Si Si Si Si Si Si Si Si Si Si Si Si Si Si Si Si Si Si Si Si Si Si Si Si Si Si Si Si Si Si Si Si Si Si Si Si Si Si Si Si Si Si Si Si Si Si Si Si Si Si Si Si Si Si Si Si Si Si Si Si Si Si Si Si Si Si Si Si Si Si As", "lowest_form_A": [[2.89, 6.93, 0.26], [0.96, 5.62, 0.68], [0.96, 10.05, 1.24], [2.89, 8.79, 1.65], [2.89, 3.01, 29.35], [0.96, 4.27, 29.76], [0.96, 11.39, 30.32], [2.89, 1.16, 30.74], [6.74, 6.93, 0.26], [4.81, 5.62, 0.68], [4.81, 10.05, 1.24], [6.74, 8.79, 1.65], [6.74, 3.01, 29.35], [4.81, 4.27, 29.76], [4.81, 11.39, 30.32], [6.74, 1.16, 30.74], [10.59, 6.93, 0.26], [8.66, 5.62, 0.68], [8.66, 10.05, 1.24], [10.59, 8.79, 1.65], [10.59, 3.01, 29.35], [8.66, 4.27, 29.76], [8.66, 11.39, 30.32], [10.59, 1.16, 30.74], [2.89, 1.52, 2.1], [0.96, 0.32, 2.7], [0.96, 4.82, 2.91], [2.89, 3.53, 3.34], [2.89, 8.03, 3.89], [0.96, 6.73, 4.31], [0.96, 11.19, 4.91], [2.89, 9.91, 5.31], [2.89, 2.86, 5.64], [0.96, 1.6, 6.18], [0.96, 6.07, 6.58], [2.89, 4.77, 7.02], [2.89, 9.27, 7.56], [0.96, 7.99, 7.96], [0.96, 0.92, 8.44], [2.89, 11.19, 8.92], [2.89, 4.11, 9.29], [0.96, 2.85, 9.77], [0.96, 7.35, 10.21], [2.87, 6.05, 10.61], [2.88, 10.54, 11.2], [0.96, 9.23, 11.64], [0.96, 2.2, 12.03], [2.88, 0.92, 12.56], [2.84, 5.35, 12.83], [0.96, 8.49, 13.9], [2.81, 7.12, 14.36], [2.86, 0.22, 14.81], [0.96, 10.41, 15.23], [2.79, 5.7, 16.29], [2.78, 1.71, 16.67], [0.98, 3.37, 16.95], [0.96, 10.08, 17.59], [2.84, 11.38, 18.16], [2.88, 6.73, 18.41], [0.96, 8.06, 18.82], [0.97, 3.61, 19.33], [2.89, 4.86, 19.85], [2.88, 0.41, 20.4], [0.96, 1.7, 20.75], [0.96, 8.71, 21.12], [2.88, 9.97, 21.67], [2.9, 5.51, 22.11], [0.96, 6.8, 22.53], [0.96, 2.3, 23.02], [2.89, 3.57, 23.46], [2.89, 10.6, 23.96], [0.96, 0.36, 24.38], [0.96, 7.44, 24.81], [2.89, 8.7, 25.36], [2.89, 4.19, 25.7], [0.96, 5.47, 26.08], [0.96, 0.99, 26.67], [2.89, 2.29, 27.1], [2.89, 9.33, 27.66], [0.96, 10.63, 28.09], [0.96, 6.11, 28.31], [2.89, 7.32, 28.91], [6.74, 1.52, 2.1], [4.81, 0.32, 2.71], [4.81, 4.82, 2.91], [6.74, 3.53, 3.34], [6.74, 8.03, 3.89], [4.81, 6.73, 4.31], [4.81, 11.19, 4.93], [6.74, 9.91, 5.32], [6.74, 2.86, 5.64], [4.82, 1.6, 6.21], [4.82, 6.07, 6.58], [6.74, 4.77, 7.03], [6.74, 9.26, 7.58], [4.81, 7.98, 7.97], [4.82, 0.94, 8.49], [6.74, 11.18, 8.95], [6.74, 4.12, 9.3], [4.82, 2.86, 9.86], [4.8, 7.34, 10.23], [6.74, 6.07, 10.6], [6.74, 10.51, 11.24], [4.79, 9.22, 11.66], [4.82, 2.21, 12.16], [6.74, 0.91, 12.59], [6.74, 5.44, 12.82], [4.81, 4.21, 13.42], [4.74, 8.47, 13.92], [6.74, 7.28, 14.28], [6.74, 0.12, 14.81], [4.77, 10.41, 15.23], [4.82, 4.6, 15.78], [6.74, 5.96, 16.2], [6.74, 1.49, 16.73], [4.82, 2.76, 17.16], [4.77, 10.12, 17.6], [6.74, 11.24, 18.21], [6.74, 6.8, 18.4], [4.79, 8.08, 18.8], [4.81, 3.56, 19.39], [6.74, 4.87, 19.8], [6.74, 0.38, 20.42], [4.82, 1.67, 20.8], [4.81, 8.71, 21.12], [6.74, 9.96, 21.68], [6.74, 5.51, 22.08], [4.82, 6.81, 22.52], [4.82, 2.29, 23.05], [6.74, 3.57, 23.45], [6.74, 10.6, 23.97], [4.81, 0.35, 24.41], [4.82, 7.44, 24.8], [6.74, 8.69, 25.37], [6.74, 4.19, 25.7], [4.81, 5.47, 26.08], [4.81, 0.98, 26.69], [6.74, 2.29, 27.1], [6.74, 9.33, 27.67], [4.81, 10.62, 28.09], [4.81, 6.11, 28.31], [6.74, 7.32, 28.91], [10.58, 1.52, 2.1], [8.66, 0.32, 2.71], [8.66, 4.82, 2.91], [10.58, 3.53, 3.34], [10.58, 8.03, 3.89], [8.66, 6.73, 4.31], [8.66, 11.19, 4.93], [10.58, 9.91, 5.31], [10.58, 2.86, 5.64], [8.66, 1.6, 6.21], [8.66, 6.07, 6.58], [10.58, 4.77, 7.02], [10.58, 9.27, 7.56], [8.67, 7.98, 7.97], [8.66, 0.94, 8.49], [10.59, 11.19, 8.92], [10.58, 4.11, 9.29], [8.66, 2.86, 9.86], [8.68, 7.34, 10.23], [10.6, 6.05, 10.61], [10.59, 10.54, 11.2], [8.68, 9.22, 11.66], [8.66, 2.21, 12.16], [10.6, 0.92, 12.56], [10.64, 5.35, 12.83], [8.66, 4.21, 13.42], [8.73, 8.48, 13.92], [10.66, 7.13, 14.35], [10.62, 0.22, 14.81], [8.7, 10.41, 15.23], [8.65, 4.6, 15.78], [10.67, 5.72, 16.29], [10.7, 1.72, 16.67], [8.66, 2.76, 17.16], [8.71, 10.12, 17.6], [10.65, 11.39, 18.15], [10.59, 6.73, 18.41], [8.69, 8.08, 18.8], [8.66, 3.56, 19.39], [10.59, 4.86, 19.85], [10.6, 0.41, 20.4], [8.66, 1.67, 20.8], [8.67, 8.71, 21.12], [10.59, 9.97, 21.67], [10.58, 5.51, 22.11], [8.66, 6.81, 22.52], [8.66, 2.29, 23.05], [10.59, 3.57, 23.46], [10.59, 10.6, 23.96], [8.66, 0.35, 24.41], [8.66, 7.44, 24.8], [10.59, 8.7, 25.36], [10.59, 4.19, 25.7], [8.66, 5.47, 26.08], [8.66, 0.98, 26.69], [10.59, 2.29, 27.1], [10.59, 9.33, 27.66], [8.66, 10.62, 28.09], [8.66, 6.11, 28.31], [10.59, 7.32, 28.91], [0.96, 4.02, 13.54]], "top_of_the_easiest_route_A": [[2.89, 6.93, 0.26], [0.96, 5.62, 0.68], [0.96, 10.05, 1.24], [2.89, 8.79, 1.65], [2.89, 3.01, 29.35], [0.96, 4.27, 29.76], [0.96, 11.39, 30.32], [2.89, 1.16, 30.74], [6.74, 6.93, 0.26], [4.81, 5.62, 0.68], [4.81, 10.05, 1.24], [6.74, 8.79, 1.65], [6.74, 3.01, 29.35], [4.81, 4.27, 29.76], [4.81, 11.39, 30.32], [6.74, 1.16, 30.74], [10.59, 6.93, 0.26], [8.66, 5.62, 0.68], [8.66, 10.05, 1.24], [10.59, 8.79, 1.65], [10.59, 3.01, 29.35], [8.66, 4.27, 29.76], [8.66, 11.39, 30.32], [10.59, 1.16, 30.74], [2.88, 1.54, 2.1], [0.96, 0.33, 2.7], [0.96, 4.84, 2.91], [2.88, 3.55, 3.34], [2.88, 8.05, 3.9], [0.96, 6.75, 4.32], [0.95, 11.23, 4.92], [2.88, 9.95, 5.3], [2.88, 2.9, 5.64], [0.95, 1.65, 6.19], [0.95, 6.11, 6.6], [2.88, 4.81, 7.04], [2.87, 9.32, 7.55], [0.95, 8.04, 7.95], [0.95, 1.01, 8.47], [2.87, 11.26, 8.9], [2.88, 4.17, 9.32], [0.94, 2.93, 9.84], [0.94, 7.41, 10.2], [2.87, 6.14, 10.6], [2.86, 10.6, 11.17], [0.95, 9.31, 11.61], [0.92, 2.29, 12.12], [2.71, 0.87, 12.67], [2.87, 5.52, 12.82], [0.96, 4.28, 13.4], [1.02, 8.74, 13.9], [2.87, 7.36, 14.3], [0.98, 4.62, 15.77], [2.89, 5.96, 16.19], [2.83, 1.36, 16.63], [1.0, 2.75, 17.14], [0.99, 9.94, 17.7], [2.92, 11.17, 18.16], [2.91, 6.7, 18.43], [0.98, 7.96, 18.91], [0.99, 3.49, 19.39], [2.92, 4.78, 19.81], [2.91, 0.3, 20.39], [0.99, 1.59, 20.79], [0.98, 8.63, 21.19], [2.91, 9.9, 21.7], [2.91, 5.44, 22.09], [0.98, 6.72, 22.55], [0.98, 2.22, 23.04], [2.91, 3.51, 23.45], [2.9, 10.55, 23.98], [0.98, 0.3, 24.41], [0.98, 7.39, 24.82], [2.9, 8.65, 25.37], [2.9, 4.15, 25.69], [0.97, 5.42, 26.09], [0.97, 0.96, 26.69], [2.9, 2.26, 27.11], [2.9, 9.31, 27.67], [0.97, 10.6, 28.1], [0.97, 6.1, 28.3], [2.89, 7.3, 28.91], [6.73, 1.54, 2.1], [4.81, 0.33, 2.7], [4.81, 4.84, 2.91], [6.73, 3.55, 3.34], [6.73, 8.06, 3.9], [4.8, 6.75, 4.31], [4.8, 11.23, 4.92], [6.73, 9.95, 5.31], [6.72, 2.9, 5.64], [4.8, 1.65, 6.21], [4.8, 6.11, 6.59], [6.71, 4.8, 7.05], [6.72, 9.33, 7.56], [4.8, 8.04, 7.95], [4.8, 1.01, 8.49], [6.72, 11.26, 8.92], [6.69, 4.15, 9.34], [4.76, 2.87, 9.94], [4.8, 7.42, 10.2], [6.72, 6.13, 10.59], [6.73, 10.62, 11.2], [4.8, 9.32, 11.61], [4.71, 2.19, 12.29], [6.71, 0.97, 12.62], [6.73, 5.48, 12.81], [4.79, 4.28, 13.42], [4.81, 8.58, 13.85], [6.74, 7.31, 14.28], [6.89, 0.16, 14.82], [5.0, 10.38, 15.28], [4.8, 4.62, 15.77], [6.74, 5.93, 16.19], [6.76, 1.51, 16.73], [4.76, 2.69, 17.06], [4.87, 9.99, 17.6], [6.78, 11.22, 18.18], [6.76, 6.7, 18.41], [4.84, 7.99, 18.84], [4.81, 3.45, 19.33], [6.74, 4.77, 19.78], [6.77, 0.31, 20.41], [4.84, 1.58, 20.78], [4.83, 8.64, 21.14], [6.76, 9.9, 21.69], [6.75, 5.43, 22.06], [4.83, 6.74, 22.52], [4.83, 2.22, 23.03], [6.75, 3.51, 23.44], [6.75, 10.55, 23.97], [4.83, 0.3, 24.41], [4.83, 7.39, 24.8], [6.75, 8.65, 25.36], [6.75, 4.15, 25.69], [4.82, 5.43, 26.08], [4.82, 0.96, 26.69], [6.74, 2.26, 27.11], [6.74, 9.31, 27.67], [4.82, 10.6, 28.1], [4.82, 6.1, 28.3], [6.74, 7.3, 28.9], [10.58, 1.54, 2.1], [8.66, 0.33, 2.7], [8.65, 4.84, 2.91], [10.58, 3.55, 3.33], [10.58, 8.05, 3.9], [8.65, 6.75, 4.32], [8.65, 11.23, 4.92], [10.58, 9.95, 5.3], [10.57, 2.9, 5.64], [8.65, 1.65, 6.2], [8.64, 6.1, 6.6], [10.57, 4.82, 7.03], [10.57, 9.32, 7.55], [8.65, 8.04, 7.95], [8.64, 1.01, 8.48], [10.57, 11.26, 8.91], [10.56, 4.18, 9.31], [8.63, 2.92, 9.86], [8.64, 7.42, 10.2], [10.57, 6.14, 10.59], [10.57, 10.62, 11.18], [8.65, 9.31, 11.61], [8.62, 2.29, 12.17], [10.55, 1.01, 12.56], [10.62, 5.53, 12.82], [8.68, 4.31, 13.41], [8.69, 8.56, 13.85], [10.66, 7.38, 14.3], [10.84, 0.23, 14.75], [8.87, 10.42, 15.22], [8.68, 4.65, 15.76], [10.62, 5.96, 16.18], [10.63, 1.51, 16.72], [8.69, 2.77, 17.14], [8.71, 10.01, 17.56], [10.63, 11.21, 18.16], [10.6, 6.69, 18.42], [8.69, 8.0, 18.83], [8.69, 3.48, 19.39], [10.61, 4.78, 19.81], [10.62, 0.31, 20.4], [8.69, 1.59, 20.8], [8.68, 8.65, 21.13], [10.6, 9.9, 21.7], [10.6, 5.44, 22.09], [8.67, 6.73, 22.51], [8.68, 2.22, 23.04], [10.6, 3.51, 23.45], [10.6, 10.56, 23.98], [8.68, 0.3, 24.42], [8.67, 7.39, 24.79], [10.6, 8.65, 25.36], [10.6, 4.15, 25.69], [8.67, 5.43, 26.08], [8.67, 0.96, 26.69], [10.59, 2.26, 27.11], [10.59, 9.31, 27.66], [8.67, 10.6, 28.1], [8.67, 6.1, 28.3], [10.59, 7.3, 28.9], [1.86, -0.24, 14.77]]}, "notes_on_the_results": {"doubts": ["For As in place of Si, with one Si vacancy, at the boundary: the final single point at its highest point along [1-10] may be in another electronic state than the one that was relaxed, or differ by its mesh. Its largest force is 0.05 eV/Å."]}, "run_times": ["search for forms and paths on the learned potential PET-MAD (203 atoms): 2,859 s on 16 vCPUs (AMD EPYC).", "r²SCAN relaxations of forms, paths and saddles in the DFT code, 14 runs (203 atoms): 44 to 420 s each on one H100.", "search for forms and paths on the learned potential PET-MAD, 12 runs (203 to 215 atoms): 4 to 767 s each on 8 vCPUs (AMD EPYC, Intel Xeon).", "force constants on the learned potential PET-MAD, from which DFT's optimiser starts, 5 runs (203 atoms): 86 to 381 s each on 8 vCPUs (AMD EPYC, Intel Xeon).", "r²SCAN single point, with a search for lower electronic states, in the DFT code, 11 runs (203 atoms): 23 to 51 s each on one H100.", "HSE06 stresses of the perfect crystal, for its lattice, in the DFT code (2 atoms): 7 s on 16 vCPUs (AMD EPYC).", "HSE06 single point, with a search for lower electronic states, in the DFT code, 5 runs (203 to 216 atoms): 25 to 73 s each on one H100.", "r²SCAN electronic permittivity of the perfect crystal (2 atoms): 3 s on 16 vCPUs (AMD EPYC).", "DD-PBE0 stresses of the perfect crystal, for its lattice, in the DFT code (2 atoms): 12 s on 16 vCPUs (AMD EPYC).", "DD-PBE0 single point, with a search for lower electronic states, in the DFT code, 4 runs (203 to 204 atoms): 27 to 70 s each on one H100.", "PBEsol stresses of the perfect crystal, for its lattice, in the DFT code (2 atoms): 3 s on 16 vCPUs (AMD EPYC).", "PBEsol single point, with a search for lower electronic states, in the DFT code, 7 runs (203 to 216 atoms): 182 to 789 s each on 8 vCPUs (AMD EPYC, AMD EPYC 9755).", "r²SCAN single point, with a search for lower electronic states, in the DFT code, 7 runs (204 to 215 atoms): 16 to 43 s each on one H200.", "r²SCAN band edges of the perfect crystal (2 atoms): 3 s on 16 vCPUs (AMD EPYC).", "HSE06 band edges of the perfect crystal (2 atoms): 5 s on 16 vCPUs (AMD EPYC).", "DD-PBE0 band edges of the perfect crystal (2 atoms): 5 s on 16 vCPUs (AMD EPYC).", "PBEsol band edges of the perfect crystal (2 atoms): 3 s on 16 vCPUs (AMD EPYC).", "r²SCAN relaxations of forms, paths and saddles in the DFT code, 9 runs (215 atoms): 433 to 5,968 s each on 16 vCPUs (AMD EPYC, Intel Xeon).", "HSE06 single point, with a search for lower electronic states, in the DFT code, 3 runs (215 atoms): 27 to 51 s each on one H200.", "DD-PBE0 single point, with a search for lower electronic states, in the DFT code, 4 runs (215 to 216 atoms): 28 to 39 s each on one H200.", "PBEsol single point, with a search for lower electronic states, in the DFT code, in which at least one calculation stopped for want of memory (215 atoms): 534 s on 8 vCPUs (AMD EPYC).", "PBEsol single point, with a search for lower electronic states, in the DFT code (215 atoms): 275 s on 16 vCPUs (AMD EPYC).", "r²SCAN single point, with a search for lower electronic states, in the DFT code (216 atoms): 206 s on 16 vCPUs (AMD EPYC)."]}